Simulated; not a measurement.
{"material": "P6₃/mmc GaS(0001) on Fm-3m PbSe(100)", "family": "junctions of semiconductors and insulators", "design": {"substrate": "PbSe", "film": "GaS", "fit": 1}, "method": "One abrupt interface between two stoichiometric slabs in vacuum, at 0 K, with the film strained to the substrate. Indices are on the axes of each space group's standard setting. Each crystal was relaxed beforehand in r²SCAN+rVV10 in VASP. The learned potential PET-MAD ranked its faces and endings, and with D3 chose the arrangement, and but for magnetic metals and some other magnets set the film's thinning and inner displacements and each slab's far face, which DFT holds as they are. r²SCAN+rVV10 in our DFT code (PAW, 480 eV, dipole correction) relaxed up to 6 Å on each side of the interface, and the same atoms of each slab alone, for up to three pairs of endings. The values are those of the pair with the highest work of separation less the cost of its two cuts, which is the potential's. Band edges are those of the unstrained bulk crystals in HSE06, plus any spin–orbit shift, lined up by the atoms' potentials in each slab's middle, and followed to the interface along any field there. The spin–orbit shifts of PbSe are HSE06's own, on that build. They're how far the whole zone's edges move, against the mean potential, when the coupling is turned on. The spin–orbit shifts of GaS are from r²SCAN in VASP.", "check_against_measurements": {"summary": "The valence offsets were compared with published measurements on 103 pairs, whatever face was measured, and the conduction offsets on 40, many of them derived from measured gaps. They were 0.91 and 0.93 eV off (root mean square). Half of the valence offsets were within 0.38 eV, but 19 missed by over 1 eV, and the worst by 3.9 eV. Sorted afterwards, those with a face that is said to be made neutral by a partly filled plane, or with a warning of a field, did no better than predicting no change, and those with a gap of over 6 eV were about 1.2 eV off. The work and the dipole are unchecked. About a fifth of the library was added after this comparison: most of its magnets, ordered alloys and semimetals, every crystal of over 24 atoms, and those with Pr, Nd or a noble gas.", "properties": {"valence offset": {"bar": "missed, with a mean error in a change of 0.92 eV, against a bar of 0.35 and 1.76 for predicting no change", "least_change_taken_as_resolved": "0.95 eV"}, "conduction offset": {"bar": "missed, with a mean error in a change of 0.70 eV, against a bar of 0.35 and 1.42 for predicting no change", "least_change_taken_as_resolved": "0.95 eV"}}}, "known_limit": "Our DFT code often warns that a k-mesh, which is shifted off Γ, lacks the crystal's symmetry. For 107 bulk crystals with that warning, the HSE06 gaps were within 0.1 eV of VASP's. Its effect on the slabs is untested.", "warnings": ["Nothing tests how far the two crystals would react in time, or whether this interface could be grown. Other faces, endings or oxygen contents can give very different values."], "caution": "Some of these results are doubtful; see the notes after them.", "substrate": {"formula": "PbSe", "space_group": "Fm-3m", "lattice_lengths_A": [6.145, 6.145, 6.145], "face": "(100)", "cells_in_the_ending": 1, "outer_planes_before_relaxing": "PbSe, PbSe at 3.1 Å", "on_the_relaxed_bare_face": "each element's outermost atom lies at a depth of 0.0 Å for Se and 0.1 Å for Pb", "hse06_gap_eV": 0.15, "r2scan_rvv10_gap_without_spin_orbit_coupling_eV": 0.57, "spin_orbit_coupling_included": true, "bare_ionisation_energy_eV": 4.52, "bare_electron_affinity_eV": 4.37}, "film": {"formula": "GaS", "space_group": "P6_3/mmc", "lattice_lengths_A": [3.578, 3.578, 15.471], "face": "(0001)", "cells_in_the_ending": 1, "outer_planes_before_relaxing": "S, Ga at 1.1 Å", "on_the_relaxed_bare_face": "each element's outermost atom lies at a depth of 0.0 Å for S and 1.1 Å for Ga", "note": "The lattice lengths are the unstrained crystal's, and the bare levels the strained film's.", "hse06_gap_eV": 2.28, "r2scan_rvv10_gap_without_spin_orbit_coupling_eV": 1.82, "spin_orbit_coupling_included": true, "bare_ionisation_energy_eV": 6.08, "bare_electron_affinity_eV": 3.8}, "fit": "5 cells of GaS(0001) on 3 of PbSe(100), with [1-100] along [001], in 56.6 Å² and 108 atoms; the film is strained by +3.0% and −0.9% in the plane and −0.4% along its normal", "values": {"valence_offset_eV": -1.62, "conduction_offset_eV": 0.51, "work_of_separation_J_per_m2": 0.3, "shortest_distance_across_A": 3.58, "interface_dipole_eV": -0.07, "alignment": "straddling (type I), with the lower conduction edge in PbSe and the higher valence edge in PbSe"}, "standard_errors": {}, "definitions": {"valence_offset_eV": "The film's valence edge less the substrate's.", "conduction_offset_eV": "The film's conduction edge less the substrate's.", "work_of_separation_J_per_m2": "The energy to part the interface into two relaxed slabs, with the film still strained.", "shortest_distance_across_A": "The shortest distance between an atom of the substrate and one of the film.", "interface_dipole_eV": "How far joining raises the film's levels against the substrate's, from where a common vacuum level puts them."}, "search": ["the learned potential PET-MAD, with D3's dispersion, relaxed 32 placings, and has a work of separation of 0.36 J/m² for this one", "PbSe ends, before relaxing and in one cell of its face, in PbSe, PbSe at 3.1 Å", "GaS ends, before relaxing and in one cell of its face, in S, Ga at 1.1 Å"], "other_endings": [], "bonding": "shortest distance across 3.58 Å (S–Pb, the film's atom first); contacts within 1.17 times their covalent radii and 0.7 Å of both atoms' shortest: none", "structure": {"cell_A": [[4.345, 4.345, 0.0], [-8.69, 4.345, 0.0], [0.0, 0.0, 60.48]], "symbols": "Pb Se Pb Se Pb Se Pb Se Pb Se Pb Se Pb Se Pb Se Pb Se Pb Se Pb Se Pb Se Pb Se Pb Se Pb Se Pb Se Pb Se Pb Se Pb Se Pb Se Pb Se Pb Se Pb Se Pb Se S Ga Ga S S Ga Ga S S Ga Ga S S Ga Ga S S Ga Ga S S Ga Ga S S Ga Ga S S Ga Ga S S Ga Ga S S Ga Ga S S Ga Ga S S Ga Ga S S Ga Ga S S Ga Ga S S Ga Ga S", "substrate_atoms": 48, "positions_from_the_learned_potential_A": [[-2.18, 6.52, 7.89], [-4.35, 4.34, 7.87], [-4.35, 4.34, 10.77], [-2.18, 6.51, 10.78], [-2.17, 6.52, 13.98], [-4.35, 4.35, 13.98], [-4.35, 4.35, 17.05], [-2.17, 6.52, 17.05], [-2.17, 6.52, 20.12], [-4.35, 4.35, 20.12], [-4.35, 4.35, 23.2], [-2.17, 6.52, 23.2], [-2.24, 6.49, 26.41], [-4.42, 4.31, 26.4], [-4.4, 4.35, 29.33], [-2.26, 6.48, 29.27], [2.17, 2.17, 7.89], [-4.35, 8.68, 7.87], [4.34, 4.34, 10.77], [2.17, 2.17, 10.78], [2.17, 2.17, 13.98], [0.0, 0.0, 13.98], [0.0, 0.0, 17.05], [2.17, 2.17, 17.05], [2.17, 2.17, 20.12], [0.0, 0.0, 20.12], [0.0, 0.0, 23.2], [2.17, 2.17, 23.2], [2.1, 2.14, 26.41], [4.26, 4.31, 26.4], [4.3, 4.35, 29.32], [2.08, 2.12, 29.27], [-2.18, 2.17, 7.89], [-0.0, 4.34, 7.87], [-0.0, 4.34, 10.77], [-2.18, 2.17, 10.78], [-2.17, 2.17, 13.98], [0.0, 4.35, 13.98], [0.0, 4.35, 17.05], [-2.17, 2.17, 17.05], [-2.17, 2.17, 20.12], [0.0, 4.35, 20.12], [0.0, 4.35, 23.2], [-2.17, 2.17, 23.2], [-2.26, 2.13, 26.41], [-0.09, 4.29, 26.41], [-0.05, 4.35, 29.33], [-2.29, 2.11, 29.27], [-3.72, 5.41, 52.61], [-5.73, 6.0, 51.54], [-5.73, 6.0, 49.1], [-3.72, 5.41, 48.04], [-5.72, 6.02, 44.89], [-3.71, 5.42, 43.83], [-3.71, 5.42, 41.39], [-5.72, 6.01, 40.34], [-3.72, 5.41, 37.18], [-5.73, 6.01, 36.13], [-5.73, 6.01, 33.67], [-3.72, 5.4, 32.61], [2.36, 3.67, 52.61], [0.35, 4.27, 51.54], [0.35, 4.26, 49.1], [2.37, 3.67, 48.04], [0.36, 4.28, 44.89], [2.37, 3.68, 43.83], [2.37, 3.68, 41.39], [0.36, 4.28, 40.34], [2.36, 3.67, 37.18], [0.36, 4.27, 36.14], [0.36, 4.28, 33.7], [2.37, 3.69, 32.61], [-7.2, 4.54, 52.61], [-0.52, 0.79, 51.54], [-0.52, 0.79, 49.1], [-7.19, 4.54, 48.04], [-0.51, 0.8, 44.89], [-7.19, 4.55, 43.83], [-7.19, 4.55, 41.39], [-0.51, 0.8, 40.34], [-7.2, 4.54, 37.18], [-0.52, 0.79, 36.14], [-0.51, 0.8, 33.7], [-7.2, 4.54, 32.6], [-0.25, 6.28, 52.61], [-2.26, 6.87, 51.54], [-2.25, 6.87, 49.1], [-0.24, 6.28, 48.04], [-2.25, 6.89, 44.89], [-0.24, 6.29, 43.83], [-0.23, 6.29, 41.39], [-2.25, 6.88, 40.34], [-0.24, 6.28, 37.18], [-2.26, 6.87, 36.12], [-2.25, 6.88, 33.67], [-0.24, 6.28, 32.6], [-1.11, 2.8, 52.61], [-3.13, 3.4, 51.54], [-3.12, 3.4, 49.1], [-1.11, 2.8, 48.04], [-3.12, 3.41, 44.89], [-1.1, 2.81, 43.83], [-1.1, 2.81, 41.39], [-3.11, 3.41, 40.34], [-1.11, 2.8, 37.18], [-3.13, 3.4, 36.13], [-3.12, 3.39, 33.69], [-1.09, 2.82, 32.63]], "relaxed_positions_A": [[-2.18, 6.52, 7.89], [-4.35, 4.34, 7.87], [-4.35, 4.34, 10.77], [-2.18, 6.51, 10.78], [-2.17, 6.52, 13.98], [-4.35, 4.35, 13.98], [-4.35, 4.35, 17.05], [-2.17, 6.52, 17.05], [-2.17, 6.52, 20.12], [-4.35, 4.35, 20.12], [-4.35, 4.35, 23.2], [-2.17, 6.52, 23.2], [-2.23, 6.49, 26.38], [-4.41, 4.31, 26.37], [-4.4, 4.32, 29.28], [-2.25, 6.48, 29.3], [2.17, 2.17, 7.89], [-4.35, 8.68, 7.87], [4.34, 4.34, 10.77], [2.17, 2.17, 10.78], [2.17, 2.17, 13.98], [0.0, 0.0, 13.98], [0.0, 0.0, 17.05], [2.17, 2.17, 17.05], [2.17, 2.17, 20.12], [0.0, 0.0, 20.12], [0.0, 0.0, 23.2], [2.17, 2.17, 23.2], [2.11, 2.14, 26.38], [4.27, 4.3, 26.38], [4.3, 4.32, 29.28], [2.09, 2.11, 29.29], [-2.18, 2.17, 7.89], [-0.0, 4.34, 7.87], [-0.0, 4.34, 10.77], [-2.18, 2.17, 10.78], [-2.17, 2.17, 13.98], [0.0, 4.35, 13.98], [0.0, 4.35, 17.05], [-2.17, 2.17, 17.05], [-2.17, 2.17, 20.12], [0.0, 4.35, 20.12], [0.0, 4.35, 23.2], [-2.17, 2.17, 23.2], [-2.24, 2.13, 26.38], [-0.08, 4.3, 26.38], [-0.05, 4.33, 29.29], [-2.28, 2.1, 29.29], [-3.69, 5.44, 52.59], [-5.71, 6.03, 51.52], [-5.7, 6.03, 49.08], [-3.69, 5.43, 48.02], [-5.7, 6.04, 44.87], [-3.69, 5.45, 43.81], [-3.68, 5.44, 41.37], [-5.7, 6.04, 40.32], [-3.69, 5.44, 37.16], [-5.71, 6.03, 36.11], [-5.72, 6.04, 33.66], [-3.7, 5.43, 32.61], [2.39, 3.7, 52.59], [0.38, 4.29, 51.52], [0.38, 4.29, 49.08], [2.39, 3.7, 48.02], [0.39, 4.3, 44.87], [2.4, 3.71, 43.81], [2.4, 3.71, 41.37], [0.39, 4.3, 40.32], [2.39, 3.7, 37.16], [0.38, 4.3, 36.12], [0.39, 4.31, 33.69], [2.39, 3.72, 32.62], [-7.17, 4.57, 52.59], [-0.49, 0.82, 51.52], [-0.49, 0.81, 49.08], [-7.17, 4.57, 48.02], [-0.48, 0.83, 44.87], [-7.16, 4.58, 43.81], [-7.16, 4.58, 41.37], [-0.48, 0.83, 40.32], [-7.17, 4.57, 37.16], [-0.49, 0.82, 36.12], [-0.49, 0.82, 33.68], [-7.18, 4.56, 32.61], [-0.22, 6.3, 52.59], [-2.23, 6.9, 51.52], [-2.23, 6.9, 49.08], [-0.22, 6.3, 48.02], [-2.22, 6.91, 44.87], [-0.21, 6.32, 43.81], [-0.21, 6.31, 41.37], [-2.22, 6.91, 40.32], [-0.22, 6.31, 37.16], [-2.23, 6.9, 36.1], [-2.23, 6.9, 33.66], [-0.21, 6.3, 32.61], [-1.09, 2.83, 52.59], [-3.1, 3.42, 51.52], [-3.1, 3.42, 49.08], [-1.08, 2.83, 48.02], [-3.09, 3.43, 44.87], [-1.08, 2.84, 43.81], [-1.08, 2.84, 41.37], [-3.09, 3.43, 40.32], [-1.09, 2.83, 37.16], [-3.1, 3.42, 36.11], [-3.09, 3.42, 33.67], [-1.07, 2.84, 32.63]], "largest_force_eV_per_A": 0.024}, "notes_on_the_results": {"warnings": ["Spin–orbit coupling may close or invert PbSe's gap, so its edges may be out by a few tenths of an eV.", "The comparison with measurements had no search of the whole zone, and took every spin–orbit shift from r²SCAN, so it doesn't test how the edges of PbSe are found here."]}, "run_times": ["structure search with the learned potential PET-MAD and D3 (108 atoms): 116 s on 16 vCPUs (AMD EPYC).", "r²SCAN+rVV10 potentials and edges of a bulk crystal in our DFT code, 2 runs (2 to 8 atoms): 4 to 5 s each on 16 vCPUs (AMD EPYC).", "HSE06 band edges of a bulk crystal in our DFT code, 2 runs (2 to 8 atoms): 5 to 6 s each on 16 vCPUs (AMD EPYC).", "r²SCAN+rVV10 relaxation of a slab in our DFT code, 3 runs (48 to 108 atoms): 38 to 254 s each on 16 vCPUs (AMD EPYC).", "r²SCAN+rVV10 single point of a slab in our DFT code, 3 runs (48 to 108 atoms): 16 to 82 s each on 16 vCPUs (AMD EPYC).", "HSE06 band edges of PbSe, at listed points and over the zone, in our DFT code (2 atoms): 9 s on 16 vCPUs (Intel Xeon).", "HSE06 band edges of PbSe over the zone, without and with spin–orbit coupling, each started from r²SCAN, in our DFT code (2 atoms): 41 s on 16 vCPUs (Intel Xeon).", "HSE06 band edges of GaS, at listed points and over the zone, in our DFT code (8 atoms): 11 s on 16 vCPUs (AMD EPYC)."]}